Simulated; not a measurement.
{"formula": "Fr2AuO2", "space_group": "I4/mmm", "property": "Bader charges", "method": {"name": "r²SCAN+rVV10, with Bader's analysis of the density", "program": "our DFT code", "known_error": "In our tests on over 100 crystals, our DFT code's and VASP's mean charges of an element differed by 0.01 e in the median, and by about 0.3 e at most, in perchlorates, where our DFT code's match a calculation with all the electrons."}, "notes": ["A Bader charge is not an oxidation state: in a salt it's usually smaller, and in an alloy it also counts how the atoms share the space.", "Our own script averages the atoms' charges, and gives any maximum of the density on a bond between two like atoms of a non-metal or metalloid to those atoms.", "Electrons between the atoms, as in an electride, count as an atom's unless the density has a maximum there.", "The values leave out spin–orbit coupling.", "The remaining notes are on the crystal's structure and ground state.", "Nearly all the compounds of Fr from which the hull is built are copies of like elements' compounds, so a missing competing phase is likelier than usual.", "Without a U, r²SCAN+rVV10 can turn an insulating oxide or halide with moments into a metal.", "r²SCAN+rVV10 can give a metal moments that are too large, or that the real one lacks, and can choose the wrong order."], "caution": "The crystal's structure or ground state is in some doubt; see the notes after the results.", "structure": {"cell": {"a": 4.432, "c": 14.309}, "sites": [["Fr", "4e", 0, 0, 0.3474], ["Au", "2a", 0, 0, 0], ["O", "4e", 0, 0, 0.1339]], "relaxed_in": "r²SCAN+rVV10", "starting_structure": "a guess, made by putting other elements into another crystal's structure, with its cell estimated from like compounds, by learned potentials and a fit to DFT's volumes"}, "values": {"mean_charges_e": {"Fr": 0.85, "Au": 0.37, "O": -1.03}, "mean_basin_volumes_Å3": {"Fr": 38.6, "Au": 30.7, "O": 16.3}}, "ground_state": {"method": "r²SCAN+rVV10", "program": "our DFT code", "energy_above_hull_meV_per_atom": 6, "magnetic_order": "ferromagnetic", "kind_of_order_is_decided_in_this_method": false}, "notes_on_the_results": {"notes": ["The remaining notes are on the crystal's structure and ground state.", "A distortion to a lower symmetry strains the crystal by up to 1.6%, which is averaged out in the structure that is given."]}, "run_times": {"this_property": ["Our DFT code, r²SCAN+rVV10 single point with Bader charges (5 atoms, 720 k-points, spin-polarised): 32 s on 16 vCPUs (Intel Xeon)."]}}